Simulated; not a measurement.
{"material": "A monolayer of CuBiP₂Se₆, of CuInP₂S₆'s type, with 180° walls", "series": ["180° walls in monolayers of CuInP₂S₆'s type, with X, Bi and Se: the element X changes", "180° walls in monolayers of CuInP₂S₆'s type, with Cu, X and Se: the element X changes", "180° walls in monolayers of CuInP₂S₆'s type, with Cu, Bi and X: the element X changes"], "method": "Plane-wave PAW DFT in VASP, with static nuclei and no spin or spin–orbit coupling, for a free-standing layer. The layer's type of structure is assumed, and it may never have been made in that form. Stripes of the two polarities, with two uncharged walls along the first lattice vector, are relaxed in r²SCAN+rVV10, PBEsol and LDA, each on its own uniform layer's lattice, at 600 eV and 5×2 k-points in the wider cell. The starts aren't shaken, so a wall may be at a minimum or at the top of its barrier to motion, and no reconstruction was searched for. The FFT grids are set by hand, so that compared runs share them, and VASP warns wherever one is under its accurate size.", "definitions": "The cell is hexagonal, with 10 atoms. The polar shift is the height of the mobile ion (Cu or Ag) over the middle of the chalcogens' two planes. A wall's energy is half the stripes' over the uniform layer's in the same cell, per length, and is negative if stripes are preferred. The stripes' stray fields and the layer's bending add to it, so it goes on changing with their width. It's a lone wall's only where the stripes reach nearly the whole uniform shift. Its width is twice the uniform shift over the steepest gradient between rows, and so can't be much under their spacing.", "known_errors": ["These walls weren't checked against measurements. Their energy follows the depth of the polar well, which differs widely between the methods."], "doubts": ["Some of these results are doubtful; see the notes after them."], "walls that start between two rows of mobile ions, in a period of 2 cells": {"they_relax_to_another_form": {"change": "The layer buckles, and mobile ions leave their usual sites or the other metal gains a seventh neighbour.", "its_energy_over_the_uniform_layer's_meV_per_cell": {"r²SCAN+rVV10": -30.9, "PBEsol": -74.1, "LDA": -78.3}}}, "walls that start between two rows of mobile ions, in a period of 4 cells": {"they_relax_to_another_form": {"change": "The layer buckles, and mobile ions leave their usual sites or the other metal gains a seventh neighbour.", "its_energy_over_the_uniform_layer's_meV_per_cell": {"PBEsol": -44.1, "LDA": -45.9}}, "energy_of_a_wall_meV_per_A": {"r²SCAN+rVV10": 0.5}, "width_A": {"r²SCAN+rVV10": 6.0}, "share_of_the_uniform_shift_that_the_stripes_reach": {"r²SCAN+rVV10": 0.98}, "r²SCAN+rVV10": {"distance_between_walls_A": 11.4, "polar_shift_of_each_row_A": [-1.214, 1.246, 1.214, -1.246], "polar_shift_with_no_walls_A": 1.276}}, "r²SCAN+rVV10_structure_of_the_wider_stripes_with_walls_between_two_rows_of_mobile_ions": {"cell_A": [[5.6792, -3.2789, 0.0], [22.7168, 13.1155, 0.0], [0.0, 0.0, 18.0]], "fractional_positions": {"Cu": "0.3598 0.0798 0.4291; 0.3161 0.3363 0.5840; 0.3209 0.5798 0.5708; 0.3385 0.8363 0.4160", "Bi": "0.6631 0.1642 0.5131; 0.6561 0.4171 0.4968; 0.6799 0.6642 0.4869; 0.6755 0.9171 0.5032", "P": "0.0162 0.9989 0.5546; 0.0116 0.0010 0.4286; 0.9939 0.2504 0.5755; 0.0002 0.2497 0.4499; 0.9842 0.5011 0.5715; 0.9883 0.4989 0.4454; 0.0008 0.7497 0.5501; 0.0045 0.7504 0.4245", "Se": "0.0750 0.0696 0.5903; 0.6958 0.0833 0.3909; 0.6667 0.0147 0.5848; 0.9913 0.9242 0.3867; 0.3027 0.9111 0.5828; 0.3375 0.9973 0.3877; 0.9705 0.3342 0.6126; 0.6634 0.3220 0.4128; 0.6692 0.2507 0.6146; 0.0051 0.1684 0.4113; 0.2953 0.1705 0.6147; 0.3047 0.2564 0.4182; 0.9711 0.5833 0.6091; 0.6468 0.5696 0.4097; 0.6731 0.4973 0.6123; 0.0527 0.4111 0.4172; 0.3118 0.4242 0.6133; 0.2743 0.5147 0.4152; 0.0486 0.8220 0.5872; 0.6927 0.8342 0.3874; 0.6697 0.7564 0.5818; 0.0228 0.6705 0.3853; 0.3213 0.6684 0.5887; 0.3280 0.7507 0.3854"}}, "notes_on_the_results": {"doubts": ["In PBEsol and LDA the wider stripes relax to another form, so no wall is given for those."]}, "run_times": ["r²SCAN+rVV10 relaxation in VASP, 12 runs (10 to 40 atoms): 642 to 11,267 s each on 32 vCPUs (AMD EPYC, Intel Xeon).", "r²SCAN+rVV10 relaxation in VASP (10 atoms): 997 s on 16 vCPUs (AMD EPYC).", "PBEsol relaxation in VASP (10 atoms): 1,607 s on 8 vCPUs (AMD EPYC).", "PBEsol relaxation in VASP (10 atoms): 860 s on 16 vCPUs (AMD EPYC).", "PBEsol relaxation in VASP, 10 runs (20 to 40 atoms): 214 to 5,687 s each on 32 vCPUs (AMD EPYC, Intel Xeon).", "LDA relaxation in VASP (10 atoms): 1,551 s on 8 vCPUs (AMD EPYC).", "LDA relaxation in VASP (10 atoms): 802 s on 16 vCPUs (AMD EPYC).", "LDA relaxation in VASP, 10 runs (20 to 40 atoms): 241 to 4,563 s each on 32 vCPUs (AMD EPYC, Intel Xeon)."]}